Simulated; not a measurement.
{"property": "cleavage with guests", "host": "Cu", "host_structure": "fcc", "plane": "(1 1 1)", "guest": "He between sites", "coverage": "4.52 per nm², which is 1 in 4 of the plane's own cells", "series": ["The cleavage of fcc Cu on (1 1 1), with guests between sites, 1 in 4 cells", "The cleavage of fcc Cu on (1 1 1), with He between sites"], "definition": "The guests lie in an ordered sheet at the cut. The work of separation is the energy to part the crystal at a cut, per unit area, and so is the sum of the two new faces' energies. The rigid one moves the two sides apart with no atom relaxed, and the traction is its slope with the opening. The relaxed work's change for each guest is the guest's energy on the new face less that in the crystal, which is the segregation energy in Rice and Wang's theory of embrittlement. A negative one weakens the crystal. The number of guests is fixed, as in a fast fracture, and every cell is neutral. The relaxed work takes them from their lowest form in the crystal to their lowest on a face, and the rigid one parts the crystal as it has relaxed around them. The rigid values are those of one cut. The cut one layer further along, or one that leaves the guests on the other half, can be weaker. Other defects of the same atoms in the crystal, such as a guest on a host atom's site, with that atom pushed out, weren't searched, and may be lower. The z axis is the plane's normal, so a slab's upper face is (1 1 1).", "method": "r²SCAN in VASP 6.6.1 (a patched build), on 28 sites that are 14.4 Å thick, in a cell of 5.05 × 5.05 Å at 60°, with about 12.5 Å of vacuum once they're apart. The learned potential PET-MAD ranked the plane's cuts, of which r²SCAN's lowest was taken, and searched the clean faces for a reconstruction in this cell. It then relaxed the guest from a grid over the faces and from just under them, and from the crystal's empty spheres near the cut, in 134 relaxations. r²SCAN relaxed the lowest forms, and every value and structure here is DFT's. In the crystal the plane's lattice and the cell's lean were held, and its height relaxed on the coarser mesh, so the traction at no opening isn't quite zero. The guest was given no moment of its own in its relaxations. Proposed forms in which a layer peels off, or a whole dense plane of a clean face slides onto other sites, were left out, since in a metastable crystal they begin another phase. The slab's middle, with 4 of its atoms, was held as in the crystal. The rest was relaxed on 36 k-points, and the energy is on 108 k-points, with Methfessel–Paxton smearing of 0.3 eV and, where its faces differ, a dipole correction. A relaxation had that only if the slab has a gap and its two vacuum levels differ by over 1 eV. The closed cell has the same points in the plane, and its cut was opened by lengthening its third vector, with fewer points along that as it opens, which can move the curve's tail by up to 3% of the work. All values are from plane waves to 600 eV and the PAW datasets Cu_GW and He_GW. Stresses were corrected for the basis's Pulay stress. The clean cells were run without spin. PBEsol, RPBE and r²SCAN+rVV10 repeated the key energies, and the traction at r²SCAN's peak, as single points on its structures, strained to their own lattices, but for r²SCAN+rVV10, which is on r²SCAN's. The other functionals had the starting moments of r²SCAN's magnetic states, and tried no others. Bader's charges are from critic2. Neighbours are listed out to 3.08 Å, or to 1.22 times the nearest one's distance if that is more, and gaps are those on the k-mesh. There is no spin–orbit coupling, zero-point motion or temperature.", "known_errors": "Values of this sort haven't been checked against measurements. In a few tests, a finer k-mesh, a thicker slab or single points in a second code, our DFT code, moved a guest's change in the relaxed work by about 0.01 eV, or under 1% of its cell's work. A harder search of 9 random cases moved none by over 0.01 eV. Those forms are included, but a face, or a guest on a site, may have a lower one too. The changes in the rigid work and the traction depend far more on the guest's form, and on how it lies to the cut: with N in AlN, two equally low forms give the first as 0.0 and −1.0 eV. ", "doubts": ["Some of these results are doubtful; see the notes after them."], "change_in_the_relaxed_work_eV_per_guest": {"r2SCAN": -4.17, "PBEsol": -4.16, "RPBE": -3.96, "r2SCAN+rVV10": -4.24}, "agreement_on_that_change": "The methods agree on the sign. They span 0.28 eV, or 7% of their mean size.", "change_in_the_relaxed_work_percent": {"r2SCAN": -96.2, "PBEsol": -92.3, "RPBE": -122.0, "r2SCAN+rVV10": -82.5}, "change_in_the_rigid_work_eV_per_guest": {"r2SCAN": -2.35, "PBEsol": -2.38, "RPBE": -2.21, "r2SCAN+rVV10": -2.43}, "change_in_the_peak_traction_percent": {"r2SCAN": -61.9, "PBEsol": -58.6, "RPBE": -70.0, "r2SCAN+rVV10": -57.9}, "agreement_on_the_traction's_change": "The methods agree on the sign. They span 12.1 percentage points, or 19% of their mean size.", "relaxed_work_of_separation_J_per_m2": {"with_guests": {"r2SCAN": 0.121, "PBEsol": 0.254, "RPBE": -0.49, "r2SCAN+rVV10": 0.652}, "clean": {"r2SCAN": 3.14, "PBEsol": 3.29, "RPBE": 2.22, "r2SCAN+rVV10": 3.72}}, "peak_traction_GPa": {"with_guests": {"r2SCAN": 8.49, "PBEsol": 9.82, "RPBE": 5.2, "r2SCAN+rVV10": 10.1}, "clean": {"r2SCAN": 22.2, "PBEsol": 23.7, "RPBE": 17.3, "r2SCAN+rVV10": 24.0}}, "cut": {"bonds_broken_in_the_cell": "12 Cu–Cu of 2.53 Å", "outermost_atoms": "4 Cu on both faces", "gap_between_its_atomic_planes_ang": 2.06}, "perfect_crystal_r2SCAN": {"space_group": "Fm-3m (225)", "conventional_cell_to_which_the_indices_refer": {"a_ang": 3.573}, "atoms": [{"element": "Cu", "neighbours_ang": "12 Cu at 2.527", "bader_charge_e": 0.0}]}, "guest_in_the_crystal_r2SCAN": {"distance_from_the_cut's_middle_ang": 0.01, "neighbours_ang": "1 Cu at 1.710, 1 Cu at 1.865, 1 Cu at 2.066, 1 Cu at 2.087, 1 Cu at 2.583, 1 Cu at 2.605, 1 Cu at 2.772, 1 Cu at 2.813, 1 Cu at 2.954, 1 Cu at 2.979, 1 Cu at 2.990, 1 Cu at 3.001", "bader_charge_e": -0.1, "expansion_along_the_normal_ang": 0.48, "starts_on_the_coarser_mesh": [{"start": "one of the search's", "ended": "as the one given"}, {"start": "one of the search's", "energy_eV": 0.0}, {"start": "a shake of the best", "energy_eV": 0.0}], "structure": {"cell_ang": [[5.053, 0.0, 0.0], [2.527, 4.376, 0.0], [-2.527, -1.459, 14.925]], "atoms_ang": ["Cu 1.281 0.775 1.606", "Cu 2.540 1.498 3.410", "Cu 3.765 2.208 5.440", "Cu 5.028 2.937 7.482", "Cu 6.293 3.668 9.549", "Cu 7.561 4.398 11.651", "Cu 8.807 5.110 13.845", "Cu 2.495 2.910 1.106", "Cu 3.760 3.622 3.370", "Cu 5.034 4.384 5.397", "Cu 6.288 5.119 7.472", "Cu 7.561 5.846 9.528", "Cu 8.830 6.571 11.608", "Cu 10.153 7.266 13.649", "Cu 3.743 0.749 1.101", "Cu 4.989 1.493 3.373", "Cu 6.284 2.218 5.397", "Cu 7.548 2.938 7.472", "Cu 8.814 3.676 9.528", "Cu 10.078 4.409 11.611", "Cu 11.345 5.197 13.661", "Cu 5.030 2.930 1.083", "Cu 6.286 3.661 3.200", "Cu 7.538 4.386 5.389", "Cu 8.812 5.122 7.445", "Cu 10.070 5.847 9.515", "Cu 11.331 6.573 11.512", "Cu 12.518 7.255 13.503", "He 6.063 0.583 -0.071"]}}, "guest_on_a_face_r2SCAN": {"face": "upper", "height_over_the_host's_outermost_atom_ang": 3.72, "neighbours_ang": "1 Cu at 3.768, 1 Cu at 4.223, 1 Cu at 4.242", "bader_charge_e": 0.0, "work_function_eV": {"upper_face": 4.81, "lower_face": 4.85}, "starts_on_the_coarser_mesh": [{"start": "one of the search's", "ended": "as the one given"}, {"start": "a shake of the best", "energy_eV": 0.0}], "structure": {"cell_ang": [[5.053, 0.0, 0.0], [2.527, 4.376, 0.0], [0.0, 0.0, 28.5]], "atoms_ang": ["Cu 1.266 0.720 6.250", "Cu 2.528 1.455 8.292", "Cu 3.791 2.187 10.344", "Cu 5.053 2.918 12.401", "Cu 6.318 3.649 14.458", "Cu 7.583 4.382 16.508", "Cu 8.843 5.117 18.551", "Cu 2.530 2.909 6.250", "Cu 3.791 3.643 8.294", "Cu 5.054 4.376 10.343", "Cu 6.317 5.106 12.401", "Cu 7.581 5.837 14.458", "Cu 8.845 6.571 16.508", "Cu 10.107 7.305 18.552", "Cu 3.794 0.721 6.251", "Cu 5.055 1.454 8.295", "Cu 6.318 2.187 10.344", "Cu 7.580 2.918 12.401", "Cu 8.845 3.650 14.458", "Cu 10.109 4.384 16.507", "Cu 11.371 5.118 18.551", "Cu 5.057 2.909 6.251", "Cu 6.318 3.643 8.294", "Cu 7.581 4.375 10.345", "Cu 8.844 5.106 12.401", "Cu 10.108 5.838 14.458", "Cu 11.373 6.571 16.508", "Cu 12.634 7.307 18.551", "He 1.777 1.073 22.269"]}}, "clean_slab_r2SCAN": {"work_function_eV": 4.85, "largest_move_from_the_crystal's_sites_ang": 0.03}, "rigid_opening_with_guests_r2SCAN": {"columns": ["opening_ang", "energy_J_per_m2", "traction_GPa"], "rows": ["0 | 0.0 | 0.1", "0.25 | 0.101 | 6.79", "0.45 | 0.255 | 8.29", "0.58 | 0.365 | 8.49", "0.65 | 0.424 | 8.42", "0.9 | 0.626 | 7.7", "1.4 | 0.955 | 5.46", "2.2 | 1.26 | 2.38", "apart | 1.446 | –"]}, "rigid_opening_clean_r2SCAN": {"columns": ["opening_ang", "energy_J_per_m2", "traction_GPa"], "rows": ["0 | 0.0 | -0.19", "0.25 | 0.274 | 18.7", "0.45 | 0.694 | 22.2", "0.65 | 1.133 | 21.2", "0.9 | 1.622 | 17.8", "1.4 | 2.318 | 10.5", "2.2 | 2.866 | 4.09", "apart | 3.148 | –"]}, "notes_on_the_results": {"doubts": ["The parted crystal is nearly as low as the guests' form in the crystal, or lower. So that form is probably only metastable, and a crack with the guests on its faces, which wasn't searched, may lie lower.", "The guest has left the face and is nearly free. The forces there are under the relaxation's tolerance, so its height means little."]}, "run_times": ["r²SCAN relaxation of the crystal, in VASP (1 atoms): 227 s on 16 vCPUs (AMD EPYC).", "a search of cuts and their faces on the learned potential PET-MAD (7 atoms): 66 s on 16 vCPUs (Intel Xeon).", "r²SCAN relaxation of a slab, in VASP (7 atoms): 104 s on 16 vCPUs (AMD EPYC).", "r²SCAN relaxation of a slab, from a shake, in VASP (7 atoms): 236 s on 16 vCPUs (AMD EPYC).", "a search of faces in a wider cell on the learned potential PET-MAD (28 atoms): 185 s on 16 vCPUs (AMD EPYC).", "r²SCAN relaxation of a slab, in VASP, 2 runs (28 to 29 atoms): 208 to 581 s each on 32 vCPUs (AMD EPYC).", "r²SCAN relaxation of a slab, from a shake, in VASP, 2 runs (28 to 29 atoms): 975 to 1,334 s each on 32 vCPUs (AMD EPYC).", "a search of a guest's sites on the learned potential PET-MAD (28 atoms): 92 s on 16 vCPUs (AMD EPYC).", "r²SCAN single point of the closed cell, in VASP, 3 runs (28 to 29 atoms): 262 to 4,696 s each on 32 vCPUs (AMD EPYC, Intel Xeon).", "r²SCAN single point of a slab, in VASP, 4 runs (28 to 29 atoms): 342 to 1,976 s each on 32 vCPUs (AMD EPYC).", "r²SCAN single point of a partly opened cut, in VASP, 13 runs (28 to 29 atoms): 322 to 2,319 s each on 32 vCPUs (AMD EPYC, Intel Xeon).", "PBEsol relaxation of the crystal, in VASP (1 atoms): 38 s on 16 vCPUs (AMD EPYC).", "PBEsol single point of the closed cell, in VASP, 2 runs (28 to 29 atoms): 480 to 2,660 s each on 32 vCPUs (AMD EPYC).", "PBEsol single point of a slab, in VASP, 4 runs (28 to 29 atoms): 281 to 1,450 s each on 32 vCPUs (AMD EPYC).", "PBEsol single point of a partly opened cut, in VASP, 2 runs (28 to 29 atoms): 206 to 844 s each on 32 vCPUs (AMD EPYC, Intel Xeon).", "RPBE relaxation of the crystal, in VASP (1 atoms): 43 s on 16 vCPUs (AMD EPYC).", "RPBE single point of the closed cell, in VASP, 2 runs (28 to 29 atoms): 441 to 3,984 s each on 32 vCPUs (AMD EPYC).", "RPBE single point of a slab, in VASP, 4 runs (28 to 29 atoms): 289 to 1,757 s each on 32 vCPUs (AMD EPYC).", "RPBE single point of a partly opened cut, in VASP, 2 runs (28 to 29 atoms): 268 to 1,577 s each on 32 vCPUs (AMD EPYC, Intel Xeon).", "r²SCAN+rVV10 single point of the closed cell, in VASP, 2 runs (28 to 29 atoms): 982 to 4,680 s each on 32 vCPUs (AMD EPYC).", "r²SCAN+rVV10 single point of a slab, in VASP, 4 runs (28 to 29 atoms): 476 to 1,823 s each on 32 vCPUs (AMD EPYC, Intel Xeon).", "r²SCAN+rVV10 single point of a partly opened cut, in VASP, 2 runs (28 to 29 atoms): 475 to 2,970 s each on 32 vCPUs (AMD EPYC).", "a search of a guest's sites in the crystal on the learned potential PET-MAD (28 atoms): 87 s on 16 vCPUs (Intel Xeon).", "r²SCAN relaxation of the crystal with its guest, in VASP, 2 runs (29 atoms): 2,595 to 3,458 s each on 32 vCPUs (AMD EPYC).", "r²SCAN relaxation of the crystal with its guest, from a shake, in VASP (29 atoms): 1,494 s on 32 vCPUs (AMD EPYC)."]}